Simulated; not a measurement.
{"material": "P2₁2₁2₁ ZnO₂H₂(001) on Fm-3m Na₂Te(110)", "family": "junctions of semiconductors and insulators", "design": {"substrate": "Na2Te", "film": "ZnO2H2", "fit": 1}, "method": "One abrupt interface between two stoichiometric slabs in vacuum, at 0 K, with the film strained to the substrate. Indices are on the axes of each space group's standard setting. Each crystal was relaxed beforehand in r²SCAN+rVV10 in VASP. The learned potential PET-MAD ranked its faces and endings, and with D3 chose the arrangement, and but for magnetic metals and some other magnets set the film's thinning and inner displacements and each slab's far face, which DFT holds as they are. r²SCAN+rVV10 in our DFT code (PAW, 480 eV, dipole correction) relaxed up to 6 Å on each side of the interface, and the same atoms of each slab alone, for up to three pairs of endings. The values are those of the pair with the highest work of separation less the cost of its two cuts, which is the potential's less what the bare slabs gain in DFT. Band edges are those of the unstrained bulk crystals in HSE06, plus any spin–orbit shift from r²SCAN in VASP, lined up by the atoms' potentials in each slab's middle, and followed to the interface along any field there.", "check_against_measurements": {"summary": "The valence offsets were compared with published measurements on 103 pairs, whatever face was measured, and the conduction offsets on 40, many of them derived from measured gaps. They were 0.91 and 0.93 eV off (root mean square). Half of the valence offsets were within 0.38 eV, but 19 missed by over 1 eV, and the worst by 3.9 eV. Sorted afterwards, those with a face that is said to be made neutral by a partly filled plane, or with a warning of a field, did no better than predicting no change, and those with a gap of over 6 eV were about 1.2 eV off. The work and the dipole are unchecked. About a fifth of the library was added after this comparison: most of its magnets, ordered alloys and semimetals, every crystal of over 24 atoms, and those with Pr, Nd or a noble gas.", "properties": {"valence offset": {"bar": "missed, with a mean error in a change of 0.92 eV, against a bar of 0.35 and 1.76 for predicting no change", "least_change_taken_as_resolved": "0.95 eV"}, "conduction offset": {"bar": "missed, with a mean error in a change of 0.70 eV, against a bar of 0.35 and 1.42 for predicting no change", "least_change_taken_as_resolved": "0.95 eV"}}}, "known_limit": "Our DFT code often warns that a k-mesh, which is shifted off Γ, lacks the crystal's symmetry. For 107 bulk crystals with that warning, the HSE06 gaps were within 0.1 eV of VASP's. Its effect on the slabs is untested.", "warnings": ["Nothing tests how far the two crystals would react in time, or whether this interface could be grown. Other faces, endings or oxygen contents can give very different values."], "substrate": {"formula": "Na2Te", "space_group": "Fm-3m", "lattice_lengths_A": [7.223, 7.223, 7.223], "face": "(110)", "cells_in_the_ending": 1, "outer_planes_before_relaxing": "Na₂Te, Na₂Te at 2.6 Å", "on_the_relaxed_bare_face": "each element's outermost atom lies at a depth of 0.0 Å for Te and 0.1 Å for Na", "hse06_gap_eV": 2.72, "r2scan_rvv10_gap_without_spin_orbit_coupling_eV": 2.66, "spin_orbit_coupling_included": true, "bare_ionisation_energy_eV": 5.11, "bare_electron_affinity_eV": 2.39}, "film": {"formula": "ZnO2H2", "space_group": "P2_12_12_1", "lattice_lengths_A": [4.765, 5.058, 8.44], "face": "(001)", "cells_in_the_ending": 1, "outer_planes_before_relaxing": "O, ZnH at 0.5 Å, H at 0.7 Å, O at 1.2 Å", "on_the_relaxed_bare_face": "each element's outermost atom lies at a depth of 0.0 Å for O, 0.3 Å for H and 0.8 Å for Zn", "note": "The lattice lengths are the unstrained crystal's, and the bare levels the strained film's.", "hse06_gap_eV": 4.92, "r2scan_rvv10_gap_without_spin_orbit_coupling_eV": 3.35, "spin_orbit_coupling_included": true, "bare_ionisation_energy_eV": 8.48, "bare_electron_affinity_eV": 3.56}, "fit": "3 cells of ZnO₂H₂(001) on 2 of Na₂Te(110), with [010] along [1-10], in 73.8 Å² and 198 atoms; the film is strained by +1.1% and +1.0% in the plane and −0.8% along its normal", "values": {"valence_offset_eV": -2.03, "conduction_offset_eV": 0.17, "work_of_separation_J_per_m2": 0.84, "shortest_distance_across_A": 2.2, "interface_dipole_eV": 1.34, "alignment": "straddling (type I), with the lower conduction edge in Na₂Te and the higher valence edge in Na₂Te"}, "standard_errors": {}, "definitions": {"valence_offset_eV": "The film's valence edge less the substrate's.", "conduction_offset_eV": "The film's conduction edge less the substrate's.", "work_of_separation_J_per_m2": "The energy to part the interface into two relaxed slabs, with the film still strained.", "shortest_distance_across_A": "The shortest distance between an atom of the substrate and one of the film.", "interface_dipole_eV": "How far joining raises the film's levels against the substrate's, from where a common vacuum level puts them."}, "search": ["the learned potential PET-MAD, with D3's dispersion, relaxed 32 placings, and has a work of separation of 0.84 J/m² for this one", "Na₂Te ends, before relaxing and in one cell of its face, in Na₂Te, Na₂Te at 2.6 Å", "ZnO₂H₂ ends, before relaxing and in one cell of its face, in O, ZnH at 0.5 Å, H at 0.7 Å, O at 1.2 Å", "ZnO₂H₂ is chiral, and the search may have laid it in either hand"], "other_endings": [], "bonding": "shortest distance across 2.20 Å (O–Na, the film's atom first); contacts within 1.17 times their covalent radii and 0.7 Å of both atoms' shortest: O–Na 5.4 per nm² at 2.20–2.39 Å, Zn–Te 2.7 per nm² at 2.62–2.66 Å", "structure": {"cell_A": [[5.108, 0.0, 0.0], [0.0, 14.447, 0.0], [0.0, 0.0, 53.76]], "symbols": "Na Na Te Na Na Te Na Na Te Na Na Te Na Na Te Na Na Te Na Na Te Na Na Te Na Na Te Na Na Te Na Na Te Na Na Te Na Na Te Na Na Te Na Na Te Na Na Te O Zn H H O O H H Zn O O Zn H H O O H H Zn O O Zn H H O O H H Zn O O Zn H H O O H H Zn O O Zn H H O O H H Zn O O Zn H H O O H H Zn O O Zn H H O O H H Zn O O Zn H H O O H H Zn O O Zn H H O O H H Zn O O Zn H H O O H H Zn O O Zn H H O O H H Zn O O Zn H H O O H H Zn O O Zn H H O O H H Zn O O Zn H H O O H H Zn O O Zn H H O O H H Zn O", "substrate_atoms": 48, "positions_from_the_learned_potential_A": [[0.01, 5.24, 7.22], [0.01, 1.99, 7.22], [2.56, 3.61, 7.15], [2.56, 1.82, 9.66], [2.55, 5.4, 9.66], [5.11, 0.0, 9.59], [0.0, 5.42, 12.2], [0.0, 1.81, 12.2], [2.55, 3.61, 12.2], [2.55, 1.81, 14.76], [2.55, 5.42, 14.76], [0.0, 0.0, 14.76], [0.0, 5.42, 17.31], [0.0, 1.81, 17.31], [2.55, 3.61, 17.31], [2.55, 1.81, 19.86], [2.55, 5.42, 19.86], [0.0, 0.0, 19.86], [5.11, 5.45, 22.47], [0.01, 1.78, 22.43], [2.56, 3.59, 22.55], [2.55, 1.52, 24.89], [2.49, 5.77, 24.97], [5.09, 14.17, 24.92], [0.01, 12.46, 7.22], [0.01, 9.21, 7.22], [2.56, 10.83, 7.15], [2.56, 9.05, 9.66], [2.55, 12.62, 9.66], [5.11, 7.23, 9.59], [0.0, 12.64, 12.2], [0.0, 9.03, 12.2], [2.55, 10.84, 12.2], [2.55, 9.03, 14.76], [2.55, 12.64, 14.76], [0.0, 7.22, 14.76], [0.0, 12.64, 17.31], [0.0, 9.03, 17.31], [2.55, 10.84, 17.31], [2.55, 9.03, 19.86], [2.55, 12.64, 19.86], [0.0, 7.22, 19.86], [0.0, 12.56, 22.32], [0.0, 9.17, 22.26], [2.55, 10.85, 22.31], [2.39, 9.39, 25.19], [2.58, 12.49, 24.84], [4.98, 7.6, 24.75], [4.58, 9.87, 46.61], [3.25, 8.87, 45.83], [0.72, 9.36, 45.97], [4.46, 5.96, 46.28], [1.45, 8.97, 45.35], [4.03, 7.35, 44.93], [1.63, 10.35, 44.37], [3.34, 6.91, 44.38], [0.61, 7.74, 44.07], [1.82, 6.25, 43.72], [0.49, 8.66, 42.34], [1.7, 10.17, 41.99], [4.09, 9.31, 41.79], [0.6, 7.95, 41.66], [3.39, 9.66, 41.18], [0.85, 6.55, 40.69], [3.2, 8.26, 40.21], [1.55, 6.93, 40.11], [4.26, 6.04, 39.89], [3.06, 7.56, 39.54], [4.38, 9.96, 38.16], [3.19, 8.45, 37.8], [0.81, 9.29, 37.62], [4.29, 5.85, 37.48], [1.5, 8.97, 36.99], [4.04, 7.26, 36.49], [1.7, 10.37, 36.03], [3.34, 6.87, 35.91], [0.63, 7.76, 35.69], [1.85, 6.26, 35.35], [0.52, 8.66, 33.97], [1.71, 10.18, 33.62], [4.07, 9.34, 33.43], [0.6, 7.95, 33.28], [3.39, 9.66, 32.81], [0.85, 6.55, 32.32], [3.13, 8.3, 31.77], [1.53, 6.91, 31.7], [4.23, 6.11, 31.55], [3.02, 7.58, 31.09], [4.44, 9.93, 29.72], [3.2, 8.45, 29.33], [0.89, 9.27, 28.87], [4.39, 5.89, 29.19], [1.59, 8.91, 28.28], [4.17, 7.14, 28.24], [1.71, 10.55, 27.24], [3.43, 6.72, 27.69], [0.7, 7.43, 27.22], [2.1, 6.09, 27.12], [4.58, 0.24, 46.61], [3.25, 13.68, 45.83], [0.72, 14.18, 45.97], [4.46, 10.78, 46.28], [1.45, 13.79, 45.35], [4.03, 12.16, 44.93], [1.63, 0.71, 44.37], [3.34, 11.72, 44.38], [0.61, 12.56, 44.07], [1.82, 11.06, 43.72], [0.49, 13.48, 42.34], [1.7, 0.53, 41.99], [4.09, 14.13, 41.79], [0.6, 12.77, 41.66], [3.39, 0.02, 41.18], [0.85, 11.37, 40.69], [3.2, 13.08, 40.21], [1.55, 11.75, 40.11], [4.26, 10.86, 39.89], [3.06, 12.37, 39.54], [4.38, 0.33, 38.16], [3.19, 13.27, 37.8], [0.81, 14.11, 37.62], [4.29, 10.67, 37.48], [1.5, 13.78, 36.99], [4.04, 12.07, 36.49], [1.7, 0.74, 36.03], [3.34, 11.69, 35.91], [0.63, 12.58, 35.69], [1.85, 11.08, 35.35], [0.52, 13.48, 33.97], [1.71, 0.55, 33.62], [4.07, 14.15, 33.43], [0.6, 12.77, 33.28], [3.39, 0.02, 32.81], [0.85, 11.37, 32.32], [3.19, 13.03, 31.76], [1.55, 11.69, 31.7], [4.29, 10.8, 31.47], [3.08, 12.32, 31.09], [4.39, 0.26, 29.77], [3.19, 13.2, 29.35], [0.84, 14.06, 29.06], [4.33, 10.65, 29.05], [1.53, 13.71, 28.45], [4.08, 12.05, 28.01], [1.95, 0.68, 27.42], [3.35, 11.75, 27.42], [0.56, 12.69, 27.04], [1.86, 11.26, 26.58], [4.58, 5.05, 46.61], [3.25, 4.05, 45.83], [0.72, 4.55, 45.97], [4.46, 1.14, 46.28], [1.45, 4.16, 45.35], [4.03, 2.53, 44.93], [1.63, 5.53, 44.37], [3.34, 2.09, 44.38], [0.61, 2.93, 44.07], [1.82, 1.43, 43.72], [0.49, 3.84, 42.34], [1.7, 5.35, 41.99], [4.09, 4.5, 41.79], [0.6, 3.14, 41.66], [3.39, 4.84, 41.18], [0.85, 1.74, 40.69], [3.2, 3.45, 40.21], [1.55, 2.12, 40.11], [4.26, 1.23, 39.89], [3.06, 2.74, 39.54], [4.38, 5.15, 38.16], [3.19, 3.64, 37.8], [0.81, 4.48, 37.62], [4.29, 1.04, 37.48], [1.5, 4.15, 36.99], [4.04, 2.44, 36.49], [1.7, 5.55, 36.03], [3.34, 2.06, 35.91], [0.63, 2.95, 35.69], [1.85, 1.45, 35.35], [0.52, 3.84, 33.97], [1.71, 5.36, 33.62], [4.07, 4.52, 33.43], [0.6, 3.14, 33.28], [3.39, 4.84, 32.81], [0.85, 1.74, 32.32], [3.21, 3.39, 31.92], [1.56, 2.08, 31.73], [4.29, 1.17, 31.51], [3.09, 2.69, 31.22], [4.5, 5.16, 29.87], [3.27, 3.71, 29.59], [0.82, 4.51, 29.37], [4.23, 1.0, 29.14], [1.53, 4.06, 28.83], [4.1, 2.52, 28.26], [1.9, 5.37, 27.74], [3.38, 2.11, 27.67], [0.78, 2.61, 27.85], [2.1, 1.58, 27.05]], "relaxed_positions_A": [[0.01, 5.24, 7.22], [0.01, 1.99, 7.22], [2.56, 3.61, 7.15], [2.56, 1.82, 9.66], [2.55, 5.4, 9.66], [5.11, 0.0, 9.59], [0.0, 5.42, 12.2], [0.0, 1.81, 12.2], [2.55, 3.61, 12.2], [2.55, 1.81, 14.76], [2.55, 5.42, 14.76], [0.0, 0.0, 14.76], [0.0, 5.42, 17.31], [0.0, 1.81, 17.31], [2.55, 3.61, 17.31], [2.55, 1.81, 19.86], [2.55, 5.42, 19.86], [0.0, 0.0, 19.86], [5.1, 5.47, 22.47], [0.01, 1.78, 22.43], [2.56, 3.6, 22.55], [2.56, 1.54, 24.91], [2.49, 5.76, 24.99], [5.09, 14.19, 24.95], [0.01, 12.46, 7.22], [0.01, 9.21, 7.22], [2.56, 10.83, 7.15], [2.56, 9.05, 9.66], [2.55, 12.62, 9.66], [5.11, 7.23, 9.59], [0.0, 12.64, 12.2], [0.0, 9.03, 12.2], [2.55, 10.84, 12.2], [2.55, 9.03, 14.76], [2.55, 12.64, 14.76], [0.0, 7.22, 14.76], [0.0, 12.64, 17.31], [0.0, 9.03, 17.31], [2.55, 10.84, 17.31], [2.55, 9.03, 19.86], [2.55, 12.64, 19.86], [0.0, 7.22, 19.86], [0.01, 12.58, 22.33], [0.0, 9.16, 22.27], [2.56, 10.85, 22.31], [2.39, 9.39, 25.18], [2.58, 12.48, 24.86], [4.98, 7.6, 24.77], [4.58, 9.87, 46.62], [3.25, 8.87, 45.84], [0.72, 9.37, 45.98], [4.46, 5.96, 46.29], [1.45, 8.98, 45.36], [4.02, 7.35, 44.94], [1.63, 10.35, 44.38], [3.34, 6.91, 44.39], [0.61, 7.75, 44.08], [1.81, 6.25, 43.73], [0.49, 8.66, 42.35], [1.7, 10.17, 42.0], [4.09, 9.32, 41.8], [0.6, 7.96, 41.67], [3.39, 9.66, 41.19], [0.85, 6.56, 40.7], [3.2, 8.27, 40.22], [1.55, 6.94, 40.12], [4.26, 6.05, 39.9], [3.05, 7.56, 39.55], [4.38, 9.97, 38.17], [3.18, 8.46, 37.81], [0.81, 9.3, 37.63], [4.29, 5.86, 37.49], [1.5, 8.97, 37.0], [4.04, 7.26, 36.5], [1.7, 10.37, 36.04], [3.34, 6.88, 35.92], [0.63, 7.77, 35.7], [1.85, 6.27, 35.36], [0.52, 8.66, 33.98], [1.71, 10.18, 33.63], [4.07, 9.34, 33.44], [0.6, 7.96, 33.29], [3.39, 9.66, 32.82], [0.85, 6.56, 32.33], [3.12, 8.31, 31.77], [1.53, 6.92, 31.71], [4.23, 6.12, 31.57], [3.02, 7.59, 31.1], [4.44, 9.93, 29.73], [3.2, 8.45, 29.33], [0.89, 9.27, 28.87], [4.39, 5.89, 29.21], [1.59, 8.9, 28.29], [4.17, 7.14, 28.26], [1.71, 10.54, 27.23], [3.44, 6.72, 27.71], [0.7, 7.42, 27.25], [2.09, 6.08, 27.13], [4.58, 0.24, 46.62], [3.25, 13.69, 45.84], [0.72, 14.18, 45.98], [4.46, 10.78, 46.29], [1.45, 13.79, 45.36], [4.02, 12.16, 44.94], [1.63, 0.72, 44.38], [3.34, 11.72, 44.39], [0.61, 12.56, 44.08], [1.81, 11.07, 43.73], [0.49, 13.48, 42.35], [1.7, 0.54, 42.0], [4.09, 14.13, 41.8], [0.6, 12.77, 41.67], [3.39, 0.03, 41.19], [0.85, 11.37, 40.7], [3.2, 13.08, 40.22], [1.55, 11.75, 40.12], [4.26, 10.86, 39.9], [3.05, 12.38, 39.55], [4.38, 0.33, 38.17], [3.18, 13.27, 37.81], [0.81, 14.11, 37.63], [4.29, 10.67, 37.49], [1.5, 13.79, 37.0], [4.04, 12.08, 36.5], [1.7, 0.74, 36.04], [3.34, 11.69, 35.92], [0.63, 12.58, 35.7], [1.85, 11.08, 35.36], [0.52, 13.48, 33.98], [1.71, 0.55, 33.63], [4.07, 14.16, 33.44], [0.6, 12.77, 33.29], [3.39, 0.03, 32.82], [0.85, 11.37, 32.33], [3.19, 13.04, 31.77], [1.55, 11.7, 31.72], [4.29, 10.81, 31.48], [3.07, 12.32, 31.1], [4.39, 0.26, 29.78], [3.19, 13.2, 29.35], [0.84, 14.06, 29.06], [4.33, 10.65, 29.06], [1.53, 13.7, 28.46], [4.08, 12.04, 28.02], [1.95, 0.68, 27.42], [3.34, 11.74, 27.44], [0.55, 12.67, 27.06], [1.86, 11.25, 26.58], [4.58, 5.06, 46.62], [3.25, 4.06, 45.84], [0.72, 4.55, 45.98], [4.46, 1.15, 46.29], [1.45, 4.16, 45.36], [4.02, 2.53, 44.94], [1.63, 5.53, 44.38], [3.34, 2.09, 44.39], [0.61, 2.93, 44.08], [1.81, 1.44, 43.73], [0.49, 3.85, 42.35], [1.7, 5.35, 42.0], [4.09, 4.5, 41.8], [0.6, 3.14, 41.67], [3.39, 4.84, 41.19], [0.85, 1.74, 40.7], [3.2, 3.45, 40.22], [1.55, 2.12, 40.12], [4.26, 1.23, 39.9], [3.05, 2.75, 39.55], [4.38, 5.15, 38.17], [3.18, 3.64, 37.81], [0.81, 4.48, 37.63], [4.29, 1.04, 37.49], [1.5, 4.16, 37.0], [4.04, 2.45, 36.5], [1.7, 5.56, 36.04], [3.34, 2.06, 35.92], [0.63, 2.95, 35.7], [1.85, 1.45, 35.36], [0.52, 3.85, 33.98], [1.71, 5.37, 33.63], [4.07, 4.53, 33.44], [0.6, 3.14, 33.29], [3.39, 4.84, 32.82], [0.85, 1.74, 32.33], [3.21, 3.39, 31.93], [1.57, 2.09, 31.75], [4.29, 1.17, 31.52], [3.09, 2.69, 31.24], [4.5, 5.16, 29.9], [3.27, 3.72, 29.6], [0.81, 4.49, 29.39], [4.23, 1.0, 29.15], [1.52, 4.04, 28.86], [4.1, 2.54, 28.27], [1.9, 5.35, 27.76], [3.39, 2.11, 27.68], [0.79, 2.6, 27.86], [2.11, 1.59, 27.06]], "largest_force_eV_per_A": 0.016}, "run_times": ["structure search with the learned potential PET-MAD and D3 (198 atoms): 872 s on 16 vCPUs (Intel Xeon).", "r²SCAN+rVV10 potentials and edges of a bulk crystal in our DFT code, 2 runs (3 to 20 atoms): 5 to 7 s each on 16 vCPUs (AMD EPYC).", "HSE06 band edges of a bulk crystal in our DFT code, 2 runs (3 to 20 atoms): 6 to 19 s each on 16 vCPUs (AMD EPYC).", "r²SCAN+rVV10 relaxation of a slab in our DFT code, 3 runs (48 to 198 atoms): 41 to 273 s each on 16 vCPUs (AMD EPYC, Intel Xeon).", "r²SCAN+rVV10 single point of a slab in our DFT code, 3 runs (48 to 198 atoms): 20 to 102 s each on 16 vCPUs (AMD EPYC)."]}